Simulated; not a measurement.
{"material": "Fm-3m BaTe(100) on C2/c ZnSiO₃(110)", "family": "junctions of semiconductors and insulators", "design": {"substrate": "ZnSiO3", "film": "BaTe", "fit": 1}, "method": "One abrupt interface between two stoichiometric slabs in vacuum, at 0 K, with the film strained to the substrate. Indices are on the axes of each space group's standard setting. Each crystal was relaxed beforehand in r²SCAN+rVV10 in VASP. The learned potential PET-MAD ranked its faces and endings, and with D3 chose the arrangement, and but for magnetic metals and some other magnets set the film's thinning and inner displacements and each slab's far face, which DFT holds as they are. r²SCAN+rVV10 in our DFT code (PAW, 480 eV, dipole correction) relaxed up to 6 Å on each side of the interface, and the same atoms of each slab alone, for up to three pairs of endings. The values are those of the pair with the highest work of separation less the cost of its two cuts, which is the potential's less what the bare slabs gain in DFT. Band edges are those of the unstrained bulk crystals in HSE06, plus any spin–orbit shift from r²SCAN in VASP, lined up by the atoms' potentials in each slab's middle, and followed to the interface along any field there.", "check_against_measurements": {"summary": "The valence offsets were compared with published measurements on 103 pairs, whatever face was measured, and the conduction offsets on 40, many of them derived from measured gaps. They were 0.91 and 0.93 eV off (root mean square). Half of the valence offsets were within 0.38 eV, but 19 missed by over 1 eV, and the worst by 3.9 eV. Sorted afterwards, those with a face that is said to be made neutral by a partly filled plane, or with a warning of a field, did no better than predicting no change, and those with a gap of over 6 eV were about 1.2 eV off. The work and the dipole are unchecked. About a fifth of the library was added after this comparison: most of its magnets, ordered alloys and semimetals, every crystal of over 24 atoms, and those with Pr, Nd or a noble gas.", "properties": {"valence offset": {"bar": "missed, with a mean error in a change of 0.92 eV, against a bar of 0.35 and 1.76 for predicting no change", "least_change_taken_as_resolved": "0.95 eV"}, "conduction offset": {"bar": "missed, with a mean error in a change of 0.70 eV, against a bar of 0.35 and 1.42 for predicting no change", "least_change_taken_as_resolved": "0.95 eV"}}}, "known_limit": "Our DFT code often warns that a k-mesh, which is shifted off Γ, lacks the crystal's symmetry. For 107 bulk crystals with that warning, the HSE06 gaps were within 0.1 eV of VASP's. Its effect on the slabs is untested.", "warnings": ["Nothing tests how far the two crystals would react in time, or whether this interface could be grown. Other faces, endings or oxygen contents can give very different values."], "substrate": {"formula": "ZnSiO3", "space_group": "C2/c", "lattice_lengths_A": [9.714, 9.108, 5.284], "face": "(110)", "cells_in_the_ending": 1, "outer_planes_before_relaxing": "O, ZnO at 0.5 Å, ZnSiO at 1.2 Å, O at 1.9 Å", "on_the_relaxed_bare_face": "each element's outermost atom lies at a depth of 0.0 Å for O, 0.6 Å for Zn and 1.0 Å for Si", "hse06_gap_eV": 5.55, "r2scan_rvv10_gap_without_spin_orbit_coupling_eV": 4.15, "spin_orbit_coupling_included": true, "bare_ionisation_energy_eV": 9.29, "bare_electron_affinity_eV": 3.74}, "film": {"formula": "BaTe", "space_group": "Fm-3m", "lattice_lengths_A": [7.02, 7.02, 7.02], "face": "(100)", "cells_in_the_ending": 1, "outer_planes_before_relaxing": "BaTe, BaTe at 3.5 Å", "on_the_relaxed_bare_face": "each element's outermost atom lies at a depth of 0.0 Å for Te and 0.1 Å for Ba", "note": "The lattice lengths are the unstrained crystal's, and the bare levels the strained film's.", "hse06_gap_eV": 2.04, "r2scan_rvv10_gap_without_spin_orbit_coupling_eV": 1.92, "spin_orbit_coupling_included": true, "bare_ionisation_energy_eV": 4.62, "bare_electron_affinity_eV": 2.58}, "fit": "4 cells of BaTe(100) on 3 of ZnSiO₃(110), with [001] along [1-12], in 101.9 Å² and 228 atoms; the film is strained by +4.7% and −1.3% in the plane and −0.2% along its normal", "values": {"valence_offset_eV": 2.7, "conduction_offset_eV": -0.81, "work_of_separation_J_per_m2": 0.82, "shortest_distance_across_A": 2.46, "interface_dipole_eV": -1.97, "alignment": "straddling (type I), with the lower conduction edge in BaTe and the higher valence edge in BaTe"}, "standard_errors": {}, "definitions": {"valence_offset_eV": "The film's valence edge less the substrate's.", "conduction_offset_eV": "The film's conduction edge less the substrate's.", "work_of_separation_J_per_m2": "The energy to part the interface into two relaxed slabs, with the film still strained.", "shortest_distance_across_A": "The shortest distance between an atom of the substrate and one of the film.", "interface_dipole_eV": "How far joining raises the film's levels against the substrate's, from where a common vacuum level puts them."}, "search": ["the learned potential PET-MAD, with D3's dispersion, relaxed 32 placings, and has a work of separation of 0.81 J/m² for this one", "ZnSiO₃ ends, before relaxing and in one cell of its face, in O, ZnO at 0.5 Å, ZnSiO at 1.2 Å, O at 1.9 Å", "BaTe ends, before relaxing and in one cell of its face, in BaTe, BaTe at 3.5 Å"], "other_endings": [], "bonding": "shortest distance across 2.46 Å (Ba–O, the film's atom first); contacts within 1.17 times their covalent radii and 0.7 Å of both atoms' shortest: Ba–O 4.9 per nm² at 2.46–3.15 Å, Te–Zn 3.9 per nm² at 2.71–2.96 Å, Ba–Zn 1.0 per nm² at 3.29 Å", "structure": {"cell_A": [[3.541, 6.426, 0.0], [-12.31, 6.426, 0.0], [0.0, 0.0, 51.84]], "symbols": "O Zn O O Si Zn O O O Si Si O O O Zn Si O O Zn O O Zn O O Si Zn O O O Si Si O O O Zn Si O O Zn O O Zn O O Si Zn O O O Si Si O O O Zn Si O O Zn O O Zn O O Si Zn O O O Si Si O O O Zn Si O O Zn O O Zn O O Si Zn O O O Si Si O O O Zn Si O O Zn O O Zn O O Si Zn O O O Si Si O O O Zn Si O O Zn O O Zn O O Si Zn O O O Si Si O O O Zn Si O O Zn O O Zn O O Si Zn O O O Si Si O O O Zn Si O O Zn O O Zn O O Si Zn O O O Si Si O O O Zn Si O O Zn O Ba Te Ba Te Ba Te Ba Te Ba Te Ba Te Ba Te Ba Te Ba Te Ba Te Ba Te Ba Te Ba Te Ba Te Ba Te Ba Te Ba Te Ba Te Ba Te Ba Te Ba Te Ba Te Ba Te Ba Te", "substrate_atoms": 180, "positions_from_the_learned_potential_A": [[-6.69, 11.69, 6.64], [-5.6, 6.94, 7.28], [-6.61, 8.87, 7.14], [-7.29, 6.35, 8.06], [-6.6, 10.44, 7.61], [-2.74, 8.15, 8.31], [-5.31, 10.61, 8.63], [-4.49, 7.51, 8.84], [-7.97, 10.4, 8.61], [-7.48, 5.01, 8.92], [-4.94, 7.82, 10.36], [-6.47, 8.44, 10.34], [-7.59, 5.38, 10.5], [-3.81, 8.9, 10.88], [-9.19, 4.83, 11.33], [-7.58, 8.87, 11.49], [-4.92, 6.61, 11.44], [-7.21, 10.35, 12.0], [-8.29, 12.12, 12.21], [-2.24, 7.7, 12.62], [-8.22, 5.03, 13.12], [-3.91, 7.04, 13.54], [-4.99, 8.81, 13.75], [-10.86, 6.12, 14.21], [-4.68, 10.3, 14.28], [-6.55, 7.89, 14.39], [-6.75, 3.9, 14.99], [-2.83, 7.26, 15.31], [-5.86, 10.69, 15.35], [-7.32, 11.4, 15.37], [-3.14, 7.79, 16.8], [-4.6, 8.5, 16.82], [-7.63, 11.94, 16.86], [-7.24, 8.87, 17.18], [-7.45, 4.87, 17.78], [-5.78, 8.89, 17.9], [-3.14, 6.64, 17.96], [-5.47, 10.38, 18.42], [-10.09, 5.73, 18.63], [-5.78, 7.73, 19.05], [-8.22, 11.49, 19.55], [-2.16, 7.07, 19.97], [-3.33, 8.84, 20.17], [-9.04, 6.2, 20.79], [-6.48, 3.88, 20.66], [-4.83, 7.91, 20.82], [-6.67, 10.39, 21.43], [-6.33, 7.29, 21.77], [-7.51, 4.35, 21.9], [-9.06, 5.03, 21.91], [-6.59, 7.75, 23.29], [-2.72, 8.47, 23.28], [-9.36, 5.44, 23.45], [-5.31, 8.59, 23.83], [-7.33, 11.6, 24.59], [-3.83, 8.55, 24.53], [-6.85, 6.46, 24.26], [-3.53, 10.03, 25.15], [-8.53, 6.3, 25.17], [-3.63, 7.26, 25.47], [0.34, 5.27, 6.64], [-10.88, 6.94, 7.28], [0.41, 2.44, 7.14], [3.28, 6.35, 8.06], [0.43, 4.02, 7.61], [-8.02, 8.15, 8.31], [1.71, 4.19, 8.63], [-9.78, 7.51, 8.84], [-0.94, 3.98, 8.61], [-9.23, 11.44, 8.92], [-10.22, 7.82, 10.36], [0.55, 2.02, 10.34], [-9.34, 11.81, 10.5], [-9.09, 8.9, 10.88], [1.37, 4.83, 11.33], [-0.55, 2.44, 11.49], [-10.2, 6.61, 11.44], [-0.18, 3.92, 12.0], [-1.27, 5.7, 12.21], [-7.53, 7.7, 12.62], [2.35, 5.03, 13.12], [-9.19, 7.04, 13.54], [-10.27, 8.81, 13.75], [-0.29, 6.12, 14.21], [-9.96, 10.3, 14.28], [0.48, 1.47, 14.39], [-8.5, 10.32, 14.99], [-8.11, 7.26, 15.31], [1.17, 4.26, 15.35], [-0.3, 4.98, 15.37], [-8.42, 7.79, 16.8], [-9.89, 8.5, 16.82], [-0.61, 5.51, 16.86], [-0.22, 2.44, 17.18], [-9.19, 11.3, 17.78], [1.25, 2.46, 17.9], [-8.42, 6.64, 17.96], [1.56, 3.95, 18.42], [0.48, 5.73, 18.63], [-11.07, 7.73, 19.05], [-1.19, 5.06, 19.55], [-7.45, 7.07, 19.97], [-8.47, 8.87, 20.22], [1.48, 6.18, 20.7], [-8.16, 10.36, 20.74], [-10.06, 7.98, 20.79], [0.32, 3.92, 21.36], [-11.61, 7.37, 21.71], [-9.34, 10.75, 21.8], [1.47, 4.99, 21.81], [0.46, 1.51, 23.2], [-7.93, 8.69, 23.29], [1.11, 5.43, 23.33], [-10.61, 8.95, 23.53], [-0.3, 4.86, 24.62], [-9.17, 9.1, 24.27], [-11.92, 6.77, 24.31], [-8.93, 10.59, 24.87], [2.22, 5.92, 24.83], [-9.11, 8.09, 25.52], [-4.95, 5.27, 6.64], [-0.32, 6.94, 7.28], [-1.33, 8.87, 7.14], [-2.0, 6.35, 8.06], [-4.85, 4.02, 7.61], [-0.99, 1.72, 8.31], [-3.57, 4.19, 8.63], [0.79, 7.51, 8.84], [-6.23, 3.98, 8.61], [-2.2, 5.01, 8.92], [0.34, 7.82, 10.36], [-1.19, 8.44, 10.34], [-2.31, 5.38, 10.5], [-2.07, 2.47, 10.88], [-3.91, 4.83, 11.33], [-2.3, 8.87, 11.49], [0.37, 6.61, 11.44], [-5.47, 3.92, 12.0], [-6.55, 5.7, 12.21], [-0.5, 1.28, 12.62], [-2.93, 5.03, 13.12], [1.38, 7.04, 13.54], [-3.25, 2.39, 13.75], [-5.57, 6.12, 14.21], [-2.94, 3.88, 14.28], [-1.27, 7.89, 14.39], [-1.47, 3.9, 14.99], [-1.08, 0.83, 15.31], [-4.11, 4.26, 15.35], [-5.58, 4.98, 15.37], [-1.39, 1.36, 16.8], [-2.86, 2.08, 16.82], [-5.89, 5.51, 16.86], [-1.96, 8.87, 17.18], [-2.16, 4.87, 17.78], [-4.03, 2.46, 17.9], [2.14, 6.64, 17.96], [-3.72, 3.95, 18.42], [-4.81, 5.73, 18.63], [-0.5, 7.73, 19.05], [-6.47, 5.06, 19.55], [-0.42, 0.64, 19.97], [-1.49, 2.43, 20.19], [-3.85, 6.13, 20.64], [-1.17, 3.92, 20.71], [0.49, 7.95, 20.78], [-4.95, 3.77, 21.22], [-1.06, 7.27, 21.65], [-2.37, 4.31, 21.78], [-3.88, 4.9, 21.69], [-1.28, 7.7, 23.19], [-0.94, 2.34, 23.29], [-4.43, 5.25, 23.18], [-3.62, 2.31, 23.57], [-6.24, 4.67, 23.76], [-2.19, 2.46, 24.35], [-1.34, 6.45, 24.2], [-2.07, 3.98, 24.95], [-3.1, 5.64, 24.49], [-2.0, 1.28, 25.42], [0.67, 4.46, 45.12], [-1.1, 1.25, 45.2], [-1.1, 1.26, 41.73], [0.67, 4.46, 41.71], [0.67, 4.47, 38.22], [-1.1, 1.26, 38.22], [-1.1, 1.26, 34.72], [0.67, 4.47, 34.72], [0.67, 4.56, 31.21], [-1.01, 1.26, 31.19], [-0.98, 1.54, 27.64], [0.74, 4.75, 27.12], [-5.49, 7.67, 45.12], [-7.26, 4.46, 45.2], [-7.25, 4.47, 41.73], [-5.49, 7.68, 41.71], [-5.49, 7.68, 38.22], [-7.26, 4.47, 38.22], [-7.26, 4.47, 34.72], [-5.49, 7.68, 34.72], [-5.54, 7.62, 31.25], [-7.31, 4.38, 31.3], [-7.09, 4.17, 27.74], [-5.77, 7.47, 27.96], [-4.18, 2.85, 45.12], [-2.41, 6.07, 45.2], [-2.41, 6.08, 41.73], [-4.18, 2.86, 41.71], [-4.18, 2.86, 38.22], [-2.41, 6.08, 38.22], [-2.41, 6.08, 34.72], [-4.18, 2.86, 34.72], [-4.14, 2.9, 31.25], [-2.37, 6.12, 31.25], [-2.53, 6.32, 27.68], [-4.03, 2.95, 27.92], [-10.34, 6.07, 45.12], [-8.57, 9.28, 45.2], [-8.56, 9.29, 41.73], [-10.34, 6.07, 41.71], [-10.34, 6.08, 38.22], [-8.57, 9.29, 38.22], [-8.57, 9.29, 34.72], [-10.34, 6.08, 34.72], [-10.3, 6.01, 31.21], [-8.67, 9.3, 31.22], [-8.55, 9.25, 27.66], [-10.15, 5.67, 27.25]], "relaxed_positions_A": [[-6.69, 11.69, 6.64], [-5.6, 6.94, 7.28], [-6.61, 8.87, 7.14], [-7.29, 6.35, 8.06], [-6.6, 10.44, 7.61], [-2.74, 8.15, 8.31], [-5.31, 10.61, 8.63], [-4.49, 7.51, 8.84], [-7.97, 10.4, 8.61], [-7.48, 5.01, 8.92], [-4.94, 7.82, 10.36], [-6.47, 8.44, 10.34], [-7.59, 5.38, 10.5], [-3.81, 8.9, 10.88], [-9.19, 4.83, 11.33], [-7.58, 8.87, 11.49], [-4.92, 6.61, 11.44], [-7.21, 10.35, 12.0], [-8.29, 12.12, 12.21], [-2.24, 7.7, 12.62], [-8.22, 5.03, 13.12], [-3.91, 7.04, 13.54], [-4.99, 8.81, 13.75], [-10.86, 6.12, 14.21], [-4.68, 10.3, 14.28], [-6.55, 7.89, 14.39], [-6.75, 3.9, 14.99], [-2.83, 7.26, 15.31], [-5.86, 10.69, 15.35], [-7.32, 11.4, 15.37], [-3.14, 7.79, 16.8], [-4.6, 8.5, 16.82], [-7.63, 11.94, 16.86], [-7.24, 8.87, 17.18], [-7.45, 4.87, 17.78], [-5.78, 8.89, 17.9], [-3.14, 6.64, 17.96], [-5.47, 10.38, 18.42], [-10.09, 5.73, 18.63], [-5.78, 7.73, 19.05], [-8.22, 11.49, 19.55], [-2.16, 7.07, 19.97], [-3.34, 8.84, 20.15], [-9.05, 6.18, 20.76], [-6.49, 3.88, 20.66], [-4.82, 7.9, 20.83], [-6.67, 10.38, 21.42], [-6.34, 7.29, 21.75], [-7.53, 4.34, 21.89], [-9.07, 5.02, 21.9], [-6.63, 7.74, 23.28], [-2.78, 8.43, 23.24], [-9.38, 5.46, 23.43], [-5.36, 8.6, 23.82], [-7.33, 11.61, 24.61], [-3.86, 8.54, 24.5], [-6.88, 6.45, 24.24], [-3.54, 10.01, 25.12], [-8.56, 6.31, 25.16], [-3.65, 7.25, 25.45], [0.34, 5.27, 6.64], [-10.88, 6.94, 7.28], [0.41, 2.44, 7.14], [3.28, 6.35, 8.06], [0.43, 4.02, 7.61], [-8.02, 8.15, 8.31], [1.71, 4.19, 8.63], [-9.78, 7.51, 8.84], [-0.94, 3.98, 8.61], [-9.23, 11.44, 8.92], [-10.22, 7.82, 10.36], [0.55, 2.02, 10.34], [-9.34, 11.81, 10.5], [-9.09, 8.9, 10.88], [1.37, 4.83, 11.33], [-0.55, 2.44, 11.49], [-10.2, 6.61, 11.44], [-0.18, 3.92, 12.0], [-1.27, 5.7, 12.21], [-7.53, 7.7, 12.62], [2.35, 5.03, 13.12], [-9.19, 7.04, 13.54], [-10.27, 8.81, 13.75], [-0.29, 6.12, 14.21], [-9.96, 10.3, 14.28], [0.48, 1.47, 14.39], [-8.5, 10.32, 14.99], [-8.11, 7.26, 15.31], [1.17, 4.26, 15.35], [-0.3, 4.98, 15.37], [-8.42, 7.79, 16.8], [-9.89, 8.5, 16.82], [-0.61, 5.51, 16.86], [-0.22, 2.44, 17.18], [-9.19, 11.3, 17.78], [1.25, 2.46, 17.9], [-8.42, 6.64, 17.96], [1.56, 3.95, 18.42], [0.48, 5.73, 18.63], [-11.07, 7.73, 19.05], [-1.19, 5.06, 19.55], [-7.45, 7.07, 19.97], [-8.48, 8.86, 20.2], [1.48, 6.16, 20.67], [-8.17, 10.35, 20.73], [-10.06, 7.97, 20.8], [0.31, 3.91, 21.35], [-11.61, 7.36, 21.7], [-9.36, 10.74, 21.79], [1.46, 4.99, 21.8], [0.43, 1.51, 23.18], [-7.99, 8.65, 23.25], [1.09, 5.45, 23.3], [-10.66, 8.98, 23.52], [-0.29, 4.89, 24.64], [-9.2, 9.1, 24.25], [-11.93, 6.79, 24.32], [-8.94, 10.6, 24.82], [2.22, 5.92, 24.84], [-9.14, 8.1, 25.5], [-4.95, 5.27, 6.64], [-0.32, 6.94, 7.28], [-1.33, 8.87, 7.14], [-2.0, 6.35, 8.06], [-4.85, 4.02, 7.61], [-0.99, 1.72, 8.31], [-3.57, 4.19, 8.63], [0.79, 7.51, 8.84], [-6.23, 3.98, 8.61], [-2.2, 5.01, 8.92], [0.34, 7.82, 10.36], [-1.19, 8.44, 10.34], [-2.31, 5.38, 10.5], [-2.07, 2.47, 10.88], [-3.91, 4.83, 11.33], [-2.3, 8.87, 11.49], [0.37, 6.61, 11.44], [-5.47, 3.92, 12.0], [-6.55, 5.7, 12.21], [-0.5, 1.28, 12.62], [-2.93, 5.03, 13.12], [1.38, 7.04, 13.54], [-3.25, 2.39, 13.75], [-5.57, 6.12, 14.21], [-2.94, 3.88, 14.28], [-1.27, 7.89, 14.39], [-1.47, 3.9, 14.99], [-1.08, 0.83, 15.31], [-4.11, 4.26, 15.35], [-5.58, 4.98, 15.37], [-1.39, 1.36, 16.8], [-2.86, 2.08, 16.82], [-5.89, 5.51, 16.86], [-1.96, 8.87, 17.18], [-2.16, 4.87, 17.78], [-4.03, 2.46, 17.9], [2.14, 6.64, 17.96], [-3.72, 3.95, 18.42], [-4.81, 5.73, 18.63], [-0.5, 7.73, 19.05], [-6.47, 5.06, 19.55], [-0.42, 0.64, 19.97], [-1.5, 2.43, 20.16], [-3.86, 6.13, 20.63], [-1.18, 3.91, 20.71], [0.5, 7.94, 20.8], [-4.96, 3.77, 21.21], [-1.06, 7.27, 21.65], [-2.38, 4.3, 21.77], [-3.88, 4.9, 21.69], [-1.3, 7.7, 23.18], [-1.01, 2.28, 23.22], [-4.44, 5.27, 23.18], [-3.67, 2.34, 23.57], [-6.22, 4.68, 23.8], [-2.22, 2.45, 24.32], [-1.35, 6.46, 24.21], [-2.05, 3.97, 24.9], [-3.1, 5.62, 24.51], [-2.03, 1.28, 25.4], [0.69, 4.48, 45.1], [-1.08, 1.27, 45.19], [-1.08, 1.28, 41.72], [0.68, 4.48, 41.69], [0.69, 4.49, 38.21], [-1.08, 1.27, 38.21], [-1.08, 1.27, 34.7], [0.69, 4.49, 34.7], [0.69, 4.57, 31.2], [-1.0, 1.28, 31.14], [-0.97, 1.58, 27.61], [0.76, 4.75, 27.13], [-5.47, 7.69, 45.1], [-7.24, 4.48, 45.19], [-7.23, 4.49, 41.72], [-5.47, 7.69, 41.69], [-5.47, 7.7, 38.21], [-7.24, 4.49, 38.21], [-7.24, 4.49, 34.7], [-5.47, 7.7, 34.7], [-5.51, 7.64, 31.26], [-7.28, 4.41, 31.26], [-7.1, 4.19, 27.74], [-5.74, 7.5, 27.96], [-4.16, 2.87, 45.1], [-2.39, 6.09, 45.19], [-2.39, 6.1, 41.72], [-4.16, 2.87, 41.69], [-4.16, 2.88, 38.21], [-2.39, 6.09, 38.21], [-2.39, 6.09, 34.7], [-4.16, 2.88, 34.7], [-4.12, 2.93, 31.23], [-2.34, 6.14, 31.21], [-2.49, 6.38, 27.66], [-4.01, 3.02, 27.87], [-10.32, 6.09, 45.1], [-8.55, 9.3, 45.19], [-8.54, 9.31, 41.72], [-10.32, 6.09, 41.69], [-10.32, 6.09, 38.21], [-8.55, 9.31, 38.21], [-8.55, 9.31, 34.7], [-10.32, 6.09, 34.7], [-10.28, 6.04, 31.21], [-8.64, 9.31, 31.18], [-8.55, 9.24, 27.64], [-10.16, 5.67, 27.26]], "largest_force_eV_per_A": 0.053}, "run_times": ["structure search with the learned potential PET-MAD and D3 (228 atoms): 817 s on 16 vCPUs (AMD EPYC).", "r²SCAN+rVV10 potentials and edges of a bulk crystal in our DFT code, 2 runs (2 to 20 atoms): 7 to 9 s each on 16 vCPUs (AMD EPYC).", "HSE06 band edges of a bulk crystal in our DFT code, 2 runs (2 to 20 atoms): 9 to 13 s each on 16 vCPUs (AMD EPYC).", "r²SCAN+rVV10 relaxation of a slab in our DFT code, 3 runs (48 to 228 atoms): 21 to 763 s each on 16 vCPUs (AMD EPYC, Intel Xeon).", "r²SCAN+rVV10 single point of a slab in our DFT code, 3 runs (48 to 228 atoms): 30 to 1,112 s each on 16 vCPUs (Intel Xeon)."]}